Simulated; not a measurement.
{"material": "F-43m CdTe(110) on Pm-3m SrTiO₃(110)", "family": "junctions of semiconductors and insulators", "design": {"substrate": "SrTiO3", "film": "CdTe", "fit": 1}, "method": "One abrupt interface between two stoichiometric slabs in vacuum, at 0 K, with the film strained to the substrate. Indices are on the axes of each space group's standard setting. Each crystal was relaxed beforehand in r²SCAN+rVV10 in VASP. The learned potential PET-MAD ranked its faces and endings, and with D3 chose the arrangement, and but for magnetic metals and some other magnets set the film's thinning and inner displacements and each slab's far face, which DFT holds as they are. r²SCAN+rVV10 in our DFT code (PAW, 480 eV, dipole correction) relaxed up to 6 Å on each side of the interface, and the same atoms of each slab alone, for up to three pairs of endings. The values are those of the pair with the highest work of separation less the cost of its two cuts, which is the potential's less what the bare slabs gain in DFT. Band edges are those of the unstrained bulk crystals in HSE06, plus any spin–orbit shift from r²SCAN in VASP, lined up by the atoms' potentials in each slab's middle, and followed to the interface along any field there.", "check_against_measurements": {"summary": "The valence offsets were compared with published measurements on 103 pairs, whatever face was measured, and the conduction offsets on 40, many of them derived from measured gaps. They were 0.91 and 0.93 eV off (root mean square). Half of the valence offsets were within 0.38 eV, but 19 missed by over 1 eV, and the worst by 3.9 eV. Sorted afterwards, those with a face that is said to be made neutral by a partly filled plane, or with a warning of a field, did no better than predicting no change, and those with a gap of over 6 eV were about 1.2 eV off. The work and the dipole are unchecked. About a fifth of the library was added after this comparison: most of its magnets, ordered alloys and semimetals, every crystal of over 24 atoms, and those with Pr, Nd or a noble gas.", "properties": {"valence offset": {"bar": "missed, with a mean error in a change of 0.92 eV, against a bar of 0.35 and 1.76 for predicting no change", "least_change_taken_as_resolved": "0.95 eV"}, "conduction offset": {"bar": "missed, with a mean error in a change of 0.70 eV, against a bar of 0.35 and 1.42 for predicting no change", "least_change_taken_as_resolved": "0.95 eV"}}}, "known_limit": "Our DFT code often warns that a k-mesh, which is shifted off Γ, lacks the crystal's symmetry. For 107 bulk crystals with that warning, the HSE06 gaps were within 0.1 eV of VASP's. Its effect on the slabs is untested.", "warnings": ["Nothing tests how far the two crystals would react in time, or whether this interface could be grown. Other faces, endings or oxygen contents can give very different values."], "caution": "Some of these results are doubtful; see the notes after them.", "substrate": {"formula": "SrTiO3", "space_group": "Pm-3m", "lattice_lengths_A": [3.902, 3.902, 3.902], "face": "(110)", "cells_in_the_ending": 1, "outer_planes_before_relaxing": "O, SrTiO at 1.4 Å, O₂ at 2.8 Å (the cut goes through a plane of O₂, and leaves it partly filled, with O)", "on_the_relaxed_bare_face": "each element's outermost atom lies at a depth of 0.0 Å for O, 1.0 Å for Ti and 1.0 Å for Sr", "hse06_gap_eV": 3.34, "r2scan_rvv10_gap_without_spin_orbit_coupling_eV": 2.27, "spin_orbit_coupling_included": true, "bare_ionisation_energy_eV": 7.16, "bare_electron_affinity_eV": 3.83}, "film": {"formula": "CdTe", "space_group": "F-43m", "lattice_lengths_A": [6.527, 6.527, 6.527], "face": "(110)", "cells_in_the_ending": 1, "outer_planes_before_relaxing": "CdTe, CdTe at 2.3 Å", "on_the_relaxed_bare_face": "each element's outermost atom lies at a depth of 0.0 Å for Te and 0.8 Å for Cd", "note": "The lattice lengths are the unstrained crystal's, and the bare levels the strained film's.", "hse06_gap_eV": 1.29, "r2scan_rvv10_gap_without_spin_orbit_coupling_eV": 1.17, "spin_orbit_coupling_included": true, "bare_ionisation_energy_eV": 5.5, "bare_electron_affinity_eV": 4.21}, "fit": "2 cells of CdTe(110) on 3 of SrTiO₃(110), with [001] along [1-11], in 64.6 Å² and 145 atoms; the film is strained by +3.5% and +3.5% in the plane and −2.9% along its normal", "values": {"valence_offset_eV": 2.2, "conduction_offset_eV": 0.15, "work_of_separation_J_per_m2": 0.38, "shortest_distance_across_A": 2.22, "interface_dipole_eV": 0.53, "alignment": "staggered (type II), with the lower conduction edge in SrTiO₃ and the higher valence edge in CdTe"}, "standard_errors": {}, "definitions": {"valence_offset_eV": "The film's valence edge less the substrate's.", "conduction_offset_eV": "The film's conduction edge less the substrate's.", "work_of_separation_J_per_m2": "The energy to part the interface into two relaxed slabs, with the film still strained.", "shortest_distance_across_A": "The shortest distance between an atom of the substrate and one of the film.", "interface_dipole_eV": "How far joining raises the film's levels against the substrate's, from where a common vacuum level puts them."}, "search": ["the learned potential PET-MAD, with D3's dispersion, relaxed 32 placings, and has a work of separation of 0.42 J/m² for this one", "SrTiO₃ ends, before relaxing and in one cell of its face, in O, SrTiO at 1.4 Å, O₂ at 2.8 Å (the cut goes through a plane of O₂, and leaves it partly filled, with O)", "CdTe ends, before relaxing and in one cell of its face, in CdTe, CdTe at 2.3 Å"], "other_endings": [], "bonding": "shortest distance across 2.22 Å (Cd–O, the film's atom first); contacts within 1.17 times their covalent radii and 0.7 Å of both atoms' shortest: Cd–O 3.1 per nm² at 2.22–2.27 Å, Te–Ti 1.5 per nm² at 3.14 Å, Te–Sr 1.5 per nm² at 3.43 Å", "structure": {"cell_A": [[3.902, 5.518, 0.0], [-7.804, 5.518, 0.0], [0.0, 0.0, 56.0]], "symbols": "O Sr Ti O O O Sr Ti O O O Sr Ti O O O Sr Ti O O O Sr Ti O O O Sr Ti O O O Sr Ti O O O Sr Ti O O O Sr Ti O O O Sr Ti O O O Sr Ti O O O Sr Ti O O O Sr Ti O O O Sr Ti O O O Sr Ti O O O Sr Ti O O O Sr Ti O O O Sr Ti O O O Sr Ti O O O Sr Ti O O O Sr Ti O O Cd Te Cd Te Cd Te Cd Te Cd Te Cd Te Cd Te Cd Te Cd Te Cd Te Cd Te Cd Te Cd Te Cd Te Cd Te Cd Te Cd Te Cd Te Cd Te Cd Te", "substrate_atoms": 105, "positions_from_the_learned_potential_A": [[-5.85, 4.44, 7.55], [-3.9, 5.59, 8.63], [-1.95, 8.55, 8.57], [-3.9, 8.12, 8.45], [-1.95, 6.72, 9.86], [-1.95, 9.48, 10.12], [-3.9, 8.31, 11.4], [-1.95, 5.58, 11.35], [-3.9, 5.5, 11.36], [-5.85, 4.14, 12.74], [-1.95, 6.9, 12.74], [-3.9, 5.52, 14.12], [-1.95, 8.28, 14.12], [-3.9, 8.28, 14.12], [-1.95, 6.9, 15.5], [-5.85, 4.14, 15.5], [-3.9, 8.28, 16.88], [-1.95, 5.52, 16.88], [-3.9, 5.52, 16.88], [-5.85, 4.14, 18.26], [-1.95, 6.9, 18.26], [-3.9, 5.52, 19.64], [-1.95, 8.28, 19.64], [-3.9, 8.28, 19.64], [-1.97, 6.92, 21.11], [-5.83, 4.16, 20.97], [-3.95, 8.29, 22.32], [-1.95, 5.49, 22.42], [-3.91, 5.45, 22.46], [-2.05, 9.47, 23.63], [-1.96, 6.6, 23.99], [-4.03, 5.47, 25.18], [-1.99, 8.29, 24.98], [-3.96, 8.02, 25.19], [-1.87, 9.38, 26.35], [1.95, 4.44, 7.55], [0.0, 0.07, 8.63], [1.95, 3.03, 8.57], [0.0, 2.6, 8.45], [-5.85, 6.72, 9.86], [1.95, 3.96, 10.12], [0.0, 2.79, 11.4], [-5.85, 5.58, 11.35], [-3.9, 11.02, 11.36], [1.95, 4.14, 12.74], [-5.85, 6.9, 12.74], [0.0, 0.0, 14.12], [1.95, 2.76, 14.12], [0.0, 2.76, 14.12], [-5.85, 6.9, 15.5], [1.95, 4.14, 15.5], [0.0, 2.76, 16.88], [-5.85, 5.52, 16.88], [0.0, 0.0, 16.88], [1.95, 4.14, 18.26], [-5.85, 6.9, 18.26], [0.0, 0.0, 19.64], [1.95, 2.76, 19.64], [0.0, 2.76, 19.64], [-5.83, 6.91, 21.08], [1.94, 4.13, 21.0], [0.02, 2.75, 22.4], [-5.87, 5.56, 22.39], [-3.9, 10.96, 22.34], [1.95, 3.95, 23.7], [-5.93, 6.69, 23.92], [-7.77, 5.52, 25.15], [1.94, 2.94, 25.19], [0.01, 2.65, 25.29], [2.03, 4.33, 26.36], [-1.95, 4.44, 7.55], [0.0, 5.59, 8.63], [-1.95, 3.03, 8.57], [0.0, 8.12, 8.45], [1.95, 6.72, 9.86], [-1.95, 3.96, 10.12], [-3.9, 2.79, 11.4], [1.95, 5.58, 11.35], [0.0, 5.5, 11.36], [-1.95, 4.14, 12.74], [-1.95, 1.38, 12.74], [0.0, 5.52, 14.12], [-1.95, 2.76, 14.12], [-3.9, 2.76, 14.12], [-1.95, 1.38, 15.5], [-1.95, 4.14, 15.5], [-3.9, 2.76, 16.88], [1.95, 5.52, 16.88], [0.0, 5.52, 16.88], [-1.95, 4.14, 18.26], [-1.95, 1.38, 18.26], [0.0, 5.52, 19.64], [-1.95, 2.76, 19.64], [-3.9, 2.76, 19.64], [-1.94, 1.41, 21.09], [-1.96, 4.19, 20.94], [-3.87, 2.77, 22.35], [1.95, 5.58, 22.43], [0.02, 5.52, 22.42], [-1.88, 3.88, 23.54], [2.06, 6.65, 23.93], [0.09, 5.6, 25.17], [-1.94, 3.05, 25.22], [0.04, 8.15, 24.98], [-1.96, 4.57, 26.07], [-1.35, 4.58, 47.7], [1.32, 4.23, 48.45], [2.25, 5.54, 46.14], [-2.68, 2.72, 46.07], [-1.65, 4.19, 43.84], [1.24, 4.13, 43.84], [2.25, 5.57, 41.6], [-2.67, 2.75, 41.6], [-1.65, 4.19, 39.36], [1.24, 4.13, 39.36], [2.25, 5.57, 37.12], [-2.67, 2.75, 37.12], [-1.65, 4.19, 34.88], [1.24, 4.13, 34.87], [2.25, 5.57, 32.63], [-2.67, 2.75, 32.63], [-1.73, 4.03, 30.22], [1.15, 4.08, 30.52], [2.43, 5.27, 28.4], [-2.7, 2.32, 28.15], [-5.26, 7.34, 47.7], [-2.58, 6.99, 48.45], [-1.66, 8.3, 46.14], [-6.58, 5.48, 46.07], [-5.55, 6.95, 43.84], [-2.67, 6.89, 43.84], [-1.65, 8.32, 41.6], [-6.57, 5.51, 41.6], [-5.55, 6.95, 39.36], [-2.67, 6.89, 39.36], [-1.65, 8.32, 37.12], [-6.57, 5.51, 37.12], [-5.55, 6.95, 34.88], [-2.67, 6.89, 34.87], [-1.65, 8.32, 32.63], [-6.57, 5.51, 32.63], [-5.4, 7.08, 30.6], [-2.58, 6.9, 30.28], [-1.49, 8.87, 28.48], [-6.53, 5.97, 28.31]], "relaxed_positions_A": [[-5.85, 4.44, 7.55], [-3.9, 5.59, 8.63], [-1.95, 8.55, 8.57], [-3.9, 8.12, 8.45], [-1.95, 6.72, 9.86], [-1.95, 9.48, 10.12], [-3.9, 8.31, 11.4], [-1.95, 5.58, 11.35], [-3.9, 5.5, 11.36], [-5.85, 4.14, 12.74], [-1.95, 6.9, 12.74], [-3.9, 5.52, 14.12], [-1.95, 8.28, 14.12], [-3.9, 8.28, 14.12], [-1.95, 6.9, 15.5], [-5.85, 4.14, 15.5], [-3.9, 8.28, 16.88], [-1.95, 5.52, 16.88], [-3.9, 5.52, 16.88], [-5.85, 4.14, 18.26], [-1.95, 6.9, 18.26], [-3.9, 5.52, 19.64], [-1.95, 8.28, 19.64], [-3.9, 8.28, 19.64], [-1.97, 6.93, 21.1], [-5.83, 4.16, 20.97], [-3.94, 8.27, 22.33], [-1.94, 5.49, 22.42], [-3.92, 5.46, 22.45], [-2.06, 9.47, 23.63], [-1.97, 6.59, 23.98], [-4.02, 5.48, 25.18], [-1.96, 8.3, 24.97], [-3.96, 8.02, 25.17], [-1.89, 9.39, 26.34], [1.95, 4.44, 7.55], [0.0, 0.07, 8.63], [1.95, 3.03, 8.57], [0.0, 2.6, 8.45], [-5.85, 6.72, 9.86], [1.95, 3.96, 10.12], [0.0, 2.79, 11.4], [-5.85, 5.58, 11.35], [-3.9, 11.02, 11.36], [1.95, 4.14, 12.74], [-5.85, 6.9, 12.74], [0.0, 0.0, 14.12], [1.95, 2.76, 14.12], [0.0, 2.76, 14.12], [-5.85, 6.9, 15.5], [1.95, 4.14, 15.5], [0.0, 2.76, 16.88], [-5.85, 5.52, 16.88], [0.0, 0.0, 16.88], [1.95, 4.14, 18.26], [-5.85, 6.9, 18.26], [0.0, 0.0, 19.64], [1.95, 2.76, 19.64], [0.0, 2.76, 19.64], [-5.84, 6.91, 21.07], [1.94, 4.13, 20.99], [0.02, 2.74, 22.4], [-5.86, 5.55, 22.38], [-3.9, 10.97, 22.33], [1.96, 3.95, 23.69], [-5.93, 6.69, 23.92], [-7.77, 5.5, 25.13], [1.95, 2.94, 25.18], [0.0, 2.66, 25.26], [2.04, 4.34, 26.35], [-1.95, 4.44, 7.55], [0.0, 5.59, 8.63], [-1.95, 3.03, 8.57], [0.0, 8.12, 8.45], [1.95, 6.72, 9.86], [-1.95, 3.96, 10.12], [-3.9, 2.79, 11.4], [1.95, 5.58, 11.35], [0.0, 5.5, 11.36], [-1.95, 4.14, 12.74], [-1.95, 1.38, 12.74], [0.0, 5.52, 14.12], [-1.95, 2.76, 14.12], [-3.9, 2.76, 14.12], [-1.95, 1.38, 15.5], [-1.95, 4.14, 15.5], [-3.9, 2.76, 16.88], [1.95, 5.52, 16.88], [0.0, 5.52, 16.88], [-1.95, 4.14, 18.26], [-1.95, 1.38, 18.26], [0.0, 5.52, 19.64], [-1.95, 2.76, 19.64], [-3.9, 2.76, 19.64], [-1.95, 1.41, 21.08], [-1.96, 4.19, 20.94], [-3.87, 2.77, 22.35], [1.97, 5.57, 22.43], [0.01, 5.51, 22.42], [-1.89, 3.88, 23.53], [2.05, 6.65, 23.93], [0.1, 5.6, 25.19], [-1.92, 3.05, 25.21], [0.02, 8.16, 24.96], [-1.95, 4.56, 26.06], [-1.35, 4.59, 47.68], [1.32, 4.24, 48.43], [2.25, 5.55, 46.12], [-2.67, 2.73, 46.05], [-1.64, 4.2, 43.82], [1.24, 4.14, 43.82], [2.26, 5.57, 41.58], [-2.66, 2.76, 41.58], [-1.64, 4.2, 39.34], [1.24, 4.14, 39.34], [2.26, 5.57, 37.09], [-2.66, 2.76, 37.09], [-1.64, 4.2, 34.85], [1.24, 4.14, 34.85], [2.26, 5.57, 32.61], [-2.66, 2.76, 32.61], [-1.73, 4.03, 30.18], [1.15, 4.08, 30.52], [2.46, 5.24, 28.39], [-2.73, 2.29, 28.15], [-5.25, 7.35, 47.68], [-2.58, 6.99, 48.43], [-1.65, 8.31, 46.12], [-6.58, 5.49, 46.05], [-5.55, 6.95, 43.82], [-2.66, 6.9, 43.82], [-1.64, 8.33, 41.58], [-6.56, 5.52, 41.58], [-5.55, 6.95, 39.34], [-2.66, 6.9, 39.34], [-1.64, 8.33, 37.09], [-6.56, 5.52, 37.09], [-5.55, 6.95, 34.85], [-2.66, 6.9, 34.85], [-1.64, 8.33, 32.61], [-6.56, 5.52, 32.61], [-5.38, 7.09, 30.61], [-2.58, 6.91, 30.25], [-1.5, 8.92, 28.47], [-6.51, 6.04, 28.28]], "largest_force_eV_per_A": 0.077}, "notes_on_the_results": {"warnings": ["SrTiO₃'s bare levels, and so the dipole, are those of its partly filled plane, and may be far from a real surface's. So may the line-up, where the crystals hardly bond."]}, "run_times": ["structure search with the learned potential PET-MAD and D3 (145 atoms): 343 s on 16 vCPUs (AMD EPYC).", "r²SCAN+rVV10 potentials and edges of a bulk crystal in our DFT code, 2 runs (2 to 5 atoms): 4 s each on 16 vCPUs (AMD EPYC).", "HSE06 band edges of a bulk crystal in our DFT code, 2 runs (2 to 5 atoms): 5 to 9 s each on 16 vCPUs (AMD EPYC, Intel Xeon).", "r²SCAN+rVV10 relaxation of a slab in our DFT code, 3 runs (40 to 145 atoms): 40 to 742 s each on 16 vCPUs (AMD EPYC).", "r²SCAN+rVV10 single point of a slab in our DFT code, 3 runs (40 to 145 atoms): 24 to 336 s each on 16 vCPUs (AMD EPYC)."]}